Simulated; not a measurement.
{"material": "P6₃/mmc Ti₂GaN(0001) on C2/c LuNbO₄(110)", "family": "metals on semiconductors and insulators", "design": {"substrate": "LuNbO4", "film": "Ti2GaN", "fit": 1}, "method": "One abrupt interface between two stoichiometric slabs in vacuum, at 0 K, with the film strained to the substrate. Indices are on the axes of each space group's standard setting. Each crystal was relaxed beforehand in r²SCAN+rVV10 in VASP. The learned potential PET-MAD ranked its faces and endings, and with D3 chose the arrangement, and but for magnetic metals and some other magnets set the film's thinning and inner displacements and each slab's far face, which DFT holds as they are. r²SCAN+rVV10 in our DFT code (PAW, 480 eV, dipole correction) relaxed up to 6 Å on each side of the interface, and the same atoms of each slab alone, for up to three pairs of endings. The values are those of the pair with the highest work of separation less the cost of its two cuts, which is the potential's less what the bare slabs gain in DFT. Band edges are those of the unstrained bulk crystals in HSE06, plus any spin–orbit shift from r²SCAN in VASP, lined up by the atoms' potentials in each slab's middle, and followed to the interface along any field there.", "check_against_measurements": {"summary": "The barriers were compared with published measurements on 249 pairs, whatever face was measured and with a pair's two barriers related by its measured gap, and were 0.45 eV off for electrons and 0.53 for holes (root mean square), with the largest misses on wide gaps. Their differences between two substrates under one metal beat predicting none, though for electrons only narrowly without the gaps of over 5 eV, but those between two metals on one substrate didn't: they were 0.44 eV off against 0.38, though 70% of those measured at 0.2 eV or more had the right sign. The works were compared with those of 62 pairs, mostly from liquid drops on ceramics or glass and then raised by 28% (the median by which the solid metals' calculated surface energies exceed their liquids' measured surface tensions), and were 0.76 J/m² too high on average, most of all on nitrides, SiC and diamond, and their differences were worse than predicting none (1.04 against 0.54 J/m²). The dipole is unchecked. Where two metals' barriers were calculated to differ by 0.65 eV or more, the measured difference was typically a third of that, so a ranking of metals is the calculation's, and may not hold in real contacts. The 25 electron barriers that were calculated at 0.6 eV or less, with 1.5 eV or more for holes, were 0.5 eV too low on average. About a fifth of the library was added after this comparison: most of its magnets, ordered alloys and semimetals, every crystal of over 24 atoms, and those with Pr, Nd or a noble gas. Eleven electron barriers with those metals, seven of them Cr's, were then 0.77 eV off, or 0.43 without Cr on BN, which was 2.2 eV too low. Three more were stopped unfinished.", "properties": {"electron barrier": {"bar": "missed, with an error in a change of substrate of 0.63 eV, against a bar of 0.40 and 1.31 for predicting no change", "least_change_taken_as_resolved": "0.65 eV"}, "hole barrier": {"bar": "missed, with an error in a change of substrate of 0.80 eV, against a bar of 0.40 and 1.71 for predicting no change", "least_change_taken_as_resolved": "0.8 eV"}}, "failed": {"a barrier's change between two metals on one substrate": "an error of 0.44 eV, against a bar of 0.40 and 0.38 for predicting no change", "work of separation": "an error in a change of 1.04 J/m², against a bar of 0.45 and 0.54 for predicting no change"}}, "known_limit": "Against measurements of liquid metals on crystals with a gap, this method's works of separation did worse than predicting no change. They are those of ideal, clean faces, and can be many times the measured ones, above all on diamond, SiC and nitrides. Where our DFT code holds a lanthanide's 4f shell in the core, it uses pslibrary's PAW files with an added f projector. That projector was set by agreement with VASP, so a repeat in VASP isn't wholly independent.", "warnings": ["The 4f electrons of Lu are held in the core, as for a trivalent atom, by pslibrary's PAW files with an added f projector that was set by agreement with VASP.", "Nothing tests how far the two crystals would react in time, or whether this interface could be grown. Other faces, endings or oxygen contents can give very different values."], "caution": "Some of these results are doubtful; see the notes after them.", "substrate": {"formula": "LuNbO4", "space_group": "C2/c", "lattice_lengths_A": [6.954, 10.71, 5.019], "face": "(110)", "cells_in_the_ending": 1, "outer_planes_before_relaxing": "LuO, O₂ at 0.6 Å, Nb at 1.3 Å, O at 1.6 Å", "on_the_relaxed_bare_face": "each element's outermost atom lies at a depth of 0.0 Å for O, 0.5 Å for Lu and 1.3 Å for Nb", "hse06_gap_eV": 5.2, "r2scan_rvv10_gap_without_spin_orbit_coupling_eV": 4.1, "spin_orbit_coupling_included": true, "bare_ionisation_energy_eV": 6.51, "bare_electron_affinity_eV": 1.31}, "film": {"formula": "Ti2GaN", "space_group": "P6_3/mmc", "lattice_lengths_A": [2.993, 2.993, 13.243], "face": "(0001)", "cells_in_the_ending": 1, "outer_planes_before_relaxing": "Ti, N at 1.2 Å, Ti at 2.3 Å", "on_the_relaxed_bare_face": "each element's outermost atom lies at a depth of 0.0 Å for Ti, 1.2 Å for N and 4.5 Å for Ga", "note": "The lattice lengths are the unstrained crystal's, and the bare levels the strained film's.", "bare_work_function_eV": 4.87}, "fit": "8 cells of Ti₂GaN(0001) on 2 of LuNbO₄(110), with [1-100] along [001], in 59.6 Å² and 160 atoms; the film is strained by −0.1% and −3.8% in the plane and +1.1% along its normal", "values": {"electron_barrier_eV": 0.63, "hole_barrier_eV": 4.57, "work_of_separation_J_per_m2": 2.0, "shortest_distance_across_A": 1.96, "interface_dipole_eV": 2.93}, "standard_errors": {}, "definitions": {"electron_barrier_eV": "The substrate's conduction edge less the Fermi level.", "hole_barrier_eV": "The Fermi level less the substrate's valence edge.", "work_of_separation_J_per_m2": "The energy to part the interface into two relaxed slabs, with the film still strained.", "shortest_distance_across_A": "The shortest distance between an atom of the substrate and one of the film.", "interface_dipole_eV": "How far joining raises the film's levels against the substrate's, from where a common vacuum level puts them."}, "search": ["the learned potential PET-MAD, with D3's dispersion, relaxed 32 placings of 2 pairs of endings, and has a work of separation of 2.47 J/m² for this one", "LuNbO₄ ends, before relaxing and in one cell of its face, in LuO, O₂ at 0.6 Å, Nb at 1.3 Å, O at 1.6 Å", "Ti₂GaN ends, before relaxing and in one cell of its face, in Ti, N at 1.2 Å, Ti at 2.3 Å"], "other_endings": [], "bonding": "shortest distance across 1.96 Å (Ti–O, the film's atom first); contacts within 1.17 times their covalent radii and 0.7 Å of both atoms' shortest: Ti–O 18.4 per nm² at 1.96–2.53 Å, Ti–Lu 1.7 per nm² at 2.84 Å", "structure": {"cell_A": [[5.019, 0.0, 0.0], [0.346, 11.884, 0.0], [0.0, 0.0, 44.8]], "symbols": "O Lu O O Nb O O Nb O O Lu O O Lu O O Nb O O Nb O O Lu O O Lu O O Nb O O Nb O O Lu O O Lu O O Nb O O Nb O O Lu O O Lu O O Nb O O Nb O O Lu O O Lu O O Nb O O Nb O O Lu O O Lu O O Nb O O Nb O O Lu O O Lu O O Nb O O Nb O O Lu O Ga Ti N Ti Ga Ti N Ti Ga Ti N Ti Ga Ti N Ti Ga Ti N Ti Ga Ti N Ti Ga Ti N Ti Ga Ti N Ti Ga Ti N Ti Ga Ti N Ti Ga Ti N Ti Ga Ti N Ti Ga Ti N Ti Ga Ti N Ti Ga Ti N Ti Ga Ti N Ti", "substrate_atoms": 96, "positions_from_the_learned_potential_A": [[4.2, 11.8, 7.0], [0.13, 4.22, 7.54], [0.98, 2.19, 7.62], [3.56, 2.72, 7.94], [4.79, 0.86, 8.27], [3.8, 5.49, 8.62], [1.18, 4.27, 9.29], [2.38, 2.81, 9.43], [3.66, 0.99, 9.86], [1.19, 1.6, 10.31], [4.8, 5.48, 10.71], [3.53, 3.54, 10.69], [0.88, 3.91, 11.9], [4.65, 1.99, 11.89], [3.27, 5.83, 12.32], [3.09, 0.51, 12.62], [2.12, 4.52, 13.12], [3.33, 3.15, 13.42], [0.74, 2.07, 13.84], [1.95, 0.7, 14.14], [0.97, 4.71, 14.65], [3.48, 5.33, 14.94], [4.46, 3.23, 15.36], [3.16, 1.32, 15.41], [0.56, 1.67, 16.5], [1.95, 5.7, 16.55], [2.92, 3.6, 16.96], [0.41, 4.22, 17.26], [1.77, 2.29, 17.76], [2.99, 0.91, 18.07], [3.07, 5.78, 18.48], [4.28, 4.41, 18.78], [0.63, 2.48, 19.29], [3.13, 3.12, 19.55], [4.1, 1.01, 19.96], [0.3, 5.13, 20.23], [2.79, 5.29, 21.27], [1.56, 3.37, 21.11], [2.38, 1.32, 21.25], [5.01, 1.98, 21.94], [1.39, 0.21, 22.32], [5.02, 4.35, 22.93], [2.67, 3.08, 23.05], [4.37, 2.49, 23.76], [0.36, 0.58, 23.97], [3.24, 1.7, 25.36], [1.79, 4.67, 24.09], [0.69, 3.17, 25.31], [1.52, 5.85, 7.0], [2.81, 10.16, 7.54], [3.67, 8.13, 7.62], [1.23, 8.66, 7.94], [2.46, 6.8, 8.27], [1.47, 11.43, 8.62], [3.86, 10.21, 9.29], [5.06, 8.75, 9.43], [1.33, 6.93, 9.86], [3.87, 7.55, 10.31], [2.46, 11.42, 10.71], [1.19, 9.49, 10.69], [3.57, 9.85, 11.9], [2.32, 7.94, 11.89], [0.93, 11.78, 12.32], [0.76, 6.45, 12.62], [4.8, 10.46, 13.12], [0.99, 9.09, 13.42], [3.42, 8.02, 13.84], [4.63, 6.64, 14.14], [3.66, 10.66, 14.65], [1.15, 11.27, 14.94], [2.12, 9.17, 15.36], [0.82, 7.26, 15.41], [3.24, 7.61, 16.5], [4.63, 11.65, 16.55], [0.58, 9.54, 16.96], [3.09, 10.16, 17.26], [4.46, 8.23, 17.76], [0.65, 6.86, 18.07], [0.74, 11.73, 18.48], [1.95, 10.35, 18.78], [3.31, 8.42, 19.29], [0.82, 8.99, 19.67], [1.81, 6.92, 20.03], [3.16, 10.94, 20.05], [0.54, 11.32, 21.16], [4.31, 9.48, 21.16], [0.81, 6.93, 22.19], [3.19, 7.88, 22.06], [4.15, 6.06, 22.31], [3.14, 10.93, 22.82], [0.77, 9.36, 23.02], [1.84, 7.95, 23.83], [3.21, 6.23, 23.98], [0.86, 6.46, 25.15], [4.59, 10.53, 24.31], [3.46, 8.65, 24.91], [0.73, 3.32, 37.8], [4.96, 4.81, 35.62], [4.08, 3.33, 34.45], [0.74, 3.34, 33.27], [4.97, 4.83, 31.12], [0.73, 3.36, 28.94], [4.09, 3.31, 27.76], [4.92, 4.79, 26.55], [0.82, 6.29, 37.8], [5.04, 7.78, 35.62], [4.17, 6.3, 34.45], [0.82, 6.31, 33.27], [5.05, 7.8, 31.12], [0.78, 6.31, 28.9], [4.15, 6.32, 27.66], [5.08, 7.91, 26.45], [3.29, 4.8, 37.8], [2.49, 6.29, 35.62], [1.61, 4.82, 34.45], [3.29, 4.82, 33.27], [2.5, 6.31, 31.12], [3.28, 4.83, 28.91], [1.58, 4.81, 27.75], [2.42, 6.26, 26.6], [0.91, 9.26, 37.8], [5.13, 10.75, 35.62], [4.25, 9.27, 34.45], [0.91, 9.28, 33.27], [5.14, 10.77, 31.12], [0.93, 9.22, 28.99], [4.24, 9.25, 27.83], [5.16, 10.76, 26.96], [3.37, 7.77, 37.8], [2.58, 9.26, 35.62], [1.7, 7.79, 34.45], [3.38, 7.79, 33.27], [2.59, 9.28, 31.12], [3.37, 7.76, 28.89], [1.68, 7.78, 27.72], [2.57, 9.34, 26.56], [0.65, 0.34, 37.8], [4.87, 1.84, 35.62], [3.99, 0.36, 34.45], [0.65, 0.36, 33.27], [4.88, 1.86, 31.12], [0.67, 0.39, 29.02], [3.98, 0.38, 27.91], [4.88, 1.81, 26.65], [3.46, 10.74, 37.8], [2.32, 0.35, 35.62], [1.79, 10.76, 34.45], [3.46, 10.76, 33.27], [2.33, 0.37, 31.12], [3.46, 10.74, 29.03], [1.82, 10.76, 27.92], [2.39, 0.35, 26.64], [3.2, 1.83, 37.8], [2.4, 3.32, 35.62], [1.53, 1.84, 34.45], [3.2, 1.85, 33.27], [2.42, 3.34, 31.12], [3.2, 1.88, 28.99], [1.54, 1.83, 27.83], [2.4, 3.26, 26.6]], "relaxed_positions_A": [[4.2, 11.8, 7.0], [0.13, 4.22, 7.54], [0.98, 2.19, 7.62], [3.56, 2.72, 7.94], [4.79, 0.86, 8.27], [3.8, 5.49, 8.62], [1.18, 4.27, 9.29], [2.38, 2.81, 9.43], [3.66, 0.99, 9.86], [1.19, 1.6, 10.31], [4.8, 5.48, 10.71], [3.53, 3.54, 10.69], [0.88, 3.91, 11.9], [4.65, 1.99, 11.89], [3.27, 5.83, 12.32], [3.09, 0.51, 12.62], [2.12, 4.52, 13.12], [3.33, 3.15, 13.42], [0.74, 2.07, 13.84], [1.95, 0.7, 14.14], [0.97, 4.71, 14.65], [3.48, 5.33, 14.94], [4.46, 3.23, 15.36], [3.16, 1.32, 15.41], [0.56, 1.67, 16.5], [1.95, 5.7, 16.55], [2.92, 3.6, 16.96], [0.41, 4.22, 17.26], [1.77, 2.29, 17.76], [2.99, 0.91, 18.07], [3.07, 5.78, 18.48], [4.28, 4.41, 18.78], [0.63, 2.48, 19.29], [3.12, 3.14, 19.53], [4.1, 1.02, 19.99], [0.33, 5.11, 20.18], [2.7, 5.17, 21.5], [1.56, 3.36, 21.11], [2.31, 1.35, 21.09], [4.97, 2.06, 21.9], [1.32, 0.34, 22.29], [4.87, 4.36, 23.06], [2.52, 2.88, 23.12], [4.29, 2.51, 23.83], [0.24, 0.64, 23.9], [3.28, 1.58, 25.38], [1.74, 4.69, 23.99], [0.76, 3.13, 25.3], [1.52, 5.85, 7.0], [2.81, 10.16, 7.54], [3.67, 8.13, 7.62], [1.23, 8.66, 7.94], [2.46, 6.8, 8.27], [1.47, 11.43, 8.62], [3.86, 10.21, 9.29], [5.06, 8.75, 9.43], [1.33, 6.93, 9.86], [3.87, 7.55, 10.31], [2.46, 11.42, 10.71], [1.19, 9.49, 10.69], [3.57, 9.85, 11.9], [2.32, 7.94, 11.89], [0.93, 11.78, 12.32], [0.76, 6.45, 12.62], [4.8, 10.46, 13.12], [0.99, 9.09, 13.42], [3.42, 8.02, 13.84], [4.63, 6.64, 14.14], [3.66, 10.66, 14.65], [1.15, 11.27, 14.94], [2.12, 9.17, 15.36], [0.82, 7.26, 15.41], [3.24, 7.61, 16.5], [4.63, 11.65, 16.55], [0.58, 9.54, 16.96], [3.09, 10.16, 17.26], [4.46, 8.23, 17.76], [0.65, 6.86, 18.07], [0.74, 11.73, 18.48], [1.95, 10.35, 18.78], [3.31, 8.42, 19.29], [0.85, 8.99, 19.71], [1.87, 6.89, 20.12], [3.21, 10.95, 19.97], [0.53, 11.34, 21.15], [4.3, 9.52, 21.17], [0.82, 6.8, 22.45], [3.29, 7.7, 21.67], [4.05, 6.14, 22.49], [3.06, 11.01, 22.65], [0.44, 9.34, 23.1], [1.47, 8.01, 24.14], [3.1, 6.41, 24.12], [0.82, 6.18, 25.31], [4.36, 10.68, 24.25], [2.89, 9.15, 24.61], [0.88, 3.18, 37.87], [5.11, 4.68, 35.69], [4.23, 3.2, 34.52], [0.89, 3.2, 33.34], [5.12, 4.69, 31.19], [0.85, 3.22, 28.96], [4.2, 3.17, 27.76], [5.02, 4.67, 26.6], [0.97, 6.15, 37.87], [5.19, 7.65, 35.69], [4.32, 6.17, 34.52], [0.97, 6.17, 33.34], [5.2, 7.67, 31.19], [0.93, 6.14, 28.97], [4.28, 6.17, 27.78], [5.22, 7.68, 26.63], [3.44, 4.67, 37.87], [2.64, 6.16, 35.69], [1.76, 4.68, 34.52], [3.44, 4.69, 33.34], [2.65, 6.18, 31.19], [3.39, 4.68, 28.96], [1.72, 4.7, 27.76], [2.57, 6.2, 26.59], [1.06, 9.13, 37.87], [5.28, 10.62, 35.69], [4.4, 9.14, 34.52], [1.06, 9.15, 33.34], [5.29, 10.64, 31.19], [1.08, 9.11, 29.05], [4.39, 9.12, 27.9], [5.32, 10.59, 26.92], [3.52, 7.64, 37.87], [2.73, 9.13, 35.69], [1.85, 7.65, 34.52], [3.53, 7.66, 33.34], [2.74, 9.15, 31.19], [3.51, 7.63, 28.97], [1.82, 7.64, 27.84], [2.75, 9.15, 26.56], [0.8, 0.21, 37.87], [5.02, 1.7, 35.69], [4.14, 0.23, 34.52], [0.8, 0.23, 33.34], [5.03, 1.72, 31.19], [0.81, 0.26, 29.05], [4.14, 0.22, 27.94], [5.0, 1.64, 26.62], [3.61, 10.61, 37.87], [2.47, 0.22, 35.69], [1.94, 10.63, 34.52], [3.61, 10.63, 33.34], [2.48, 0.24, 31.19], [3.61, 10.61, 29.07], [1.98, 10.6, 27.93], [2.53, 0.23, 26.74], [3.35, 1.7, 37.87], [2.55, 3.19, 35.69], [1.68, 1.71, 34.52], [3.35, 1.72, 33.34], [2.57, 3.21, 31.19], [3.35, 1.75, 29.01], [1.66, 1.7, 27.86], [2.47, 3.14, 26.6]], "largest_force_eV_per_A": 0.039}, "notes_on_the_results": {"warnings": ["The joined cell has rearranged, moving an atom of O in LuNbO₄ by 1.4 Å, and another search could end elsewhere."]}, "run_times": ["structure search with the learned potential PET-MAD and D3 (160 atoms): 319 s on 16 vCPUs (AMD EPYC).", "r²SCAN+rVV10 potentials and edges of a bulk crystal in our DFT code (12 atoms): 8 s on 16 vCPUs (AMD EPYC).", "HSE06 band edges of a bulk crystal in our DFT code (12 atoms): 42 s on 16 vCPUs (AMD EPYC).", "r²SCAN+rVV10 relaxation of a slab in our DFT code, 3 runs (96 to 160 atoms): 305 to 9,082 s each on 16 vCPUs (AMD EPYC, Intel Xeon).", "r²SCAN+rVV10 single point of a slab in our DFT code (160 atoms): 1,509 s on 60 vCPUs (AMD EPYC).", "r²SCAN+rVV10 single point of a slab in our DFT code (96 atoms): 450 s on 16 vCPUs (Intel Xeon).", "r²SCAN+rVV10 relaxation of a slab in our DFT code (64 atoms): 136 s on 16 vCPUs (Intel Xeon).", "r²SCAN+rVV10 single point of a slab in our DFT code (64 atoms): 215 s on 16 vCPUs (Intel Xeon)."]}